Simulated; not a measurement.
{"formula": "Mg2Ta2O7", "space_group": "P-1", "property": "phonon spectrum", "method": {"name": "harmonic phonons by finite displacements in r²SCAN", "program": "The DFT code for the forces and phonopy 4.13 for the interpolation, with our own scripts for the force constants and sums", "known_error": "In our tests of r²SCAN on insulators without moments, the highest optical frequency at Γ, without any longitudinal shift, was typically 1.3% from the measured one (91 crystals) and the entropy at 298 K 1.2% (62), with nine in ten within about 6 and 4%, but one soft polar mode was 30% too low."}, "notes": ["The force constants are from frozen waves at 12 distinct wavevectors, on a superlattice that is at least 10 Å across.", "The LO–TO splitting is from Born charges and ε∞ found by perturbation theory with r²SCAN.", "The optical frequencies at Γ are without the shift of the longitudinal modes.", "The sums over the modes are given whether or not the crystal survives to each temperature, and leave out anharmonicity and thermal expansion.", "An instability between the calculated wavevectors could be missed, as could a weak one to a uniform strain.", "The Debye temperature is that of a Debye spectrum with the same mean frequency, and can lie far from the usual one, which rests on the sound waves.", "Wavevectors q are in the reciprocal axes of the conventional cell.", "The values leave out spin–orbit coupling.", "The remaining notes are on the crystal's structure and ground state.", "In a wide-gap oxide of Ti, V, Nb, Ta, Mo or W, the gap in r²SCAN is typically 0 to 15% below the measured edge of absorption, by our tests."], "caution": "Some of these results are doubtful; see the notes after them.", "values": {"has_imaginary_modes": false, "highest_frequency_cm-1": 949, "optical_frequencies_at_gamma_cm-1": [107, 130, 138, 170, 178, 183, 219, 229, 238, 262, 281, 327, 328, 344, 365, 388, 412, 429, 455, 468, 497, 515, 517, 595, 652, 674, 697, 711, 834, 869], "highest_longitudinal_frequency_at_gamma_cm-1": 948, "frequencies_at_zone_boundary_cm-1": {"q = (1/2, 1/2, 0)": [28, 72, 87, 139, 151, 159, 170, 196, 202, 214, 238, 244, 260, 274, 325, 325, 354, 368, 401, 431, 467, 472, 485, 491, 512, 526, 633, 643, 687, 702, 754, 854, 889], "q = (1/2, 0, 0)": [49, 63, 110, 117, 124, 155, 184, 192, 205, 232, 233, 262, 277, 280, 307, 335, 338, 360, 377, 394, 451, 467, 470, 495, 499, 530, 640, 657, 688, 701, 813, 836, 878], "q = (0, 0, 1/2)": [53, 54, 73, 99, 146, 155, 163, 187, 189, 224, 238, 260, 262, 286, 321, 324, 346, 352, 402, 406, 431, 476, 487, 491, 542, 577, 601, 677, 699, 718, 727, 837, 942], "q = (0, 1/2, 1/2)": [55, 78, 80, 119, 131, 158, 189, 202, 214, 233, 243, 257, 257, 282, 310, 319, 324, 362, 394, 403, 416, 458, 501, 512, 523, 539, 633, 654, 691, 706, 780, 808, 909], "q = (0, 1/2, 0)": [55, 80, 87, 119, 134, 146, 154, 193, 198, 231, 236, 275, 282, 296, 322, 337, 341, 354, 382, 397, 435, 472, 483, 510, 515, 530, 639, 668, 697, 706, 802, 815, 898], "q = (1/2, 0, 1/2)": [65, 71, 81, 118, 138, 150, 169, 189, 200, 217, 241, 258, 262, 291, 298, 341, 363, 365, 389, 409, 430, 432, 500, 510, 513, 525, 661, 670, 681, 692, 796, 799, 925], "q = (1/2, 1/2, 1/2)": [73, 85, 118, 121, 129, 151, 158, 174, 190, 224, 238, 257, 272, 277, 307, 309, 358, 369, 422, 432, 443, 444, 466, 500, 525, 539, 638, 652, 681, 695, 753, 842, 884]}, "dispersion_cm-1": {"(ζ, 0, 0)": {"ζ = 0": [0, 0, 0, 107, 130, 150, 173, 178, 209, 219, 238, 238, 281, 285, 327, 328, 346, 365, 388, 412, 429, 455, 477, 497, 515, 519, 631, 654, 697, 711, 824, 834, 872], "ζ = 1/4*": [34, 46, 79, 102, 127, 159, 175, 186, 211, 224, 235, 253, 269, 290, 306, 332, 353, 367, 376, 400, 444, 458, 476, 496, 505, 527, 634, 656, 694, 706, 818, 835, 875], "ζ = 1/2": [49, 63, 110, 117, 124, 155, 184, 192, 205, 232, 233, 262, 277, 280, 307, 335, 338, 360, 377, 394, 451, 467, 470, 495, 499, 530, 640, 657, 688, 701, 813, 836, 878]}, "(0, ζ, 0)": {"ζ = 0": [0, 0, 0, 107, 130, 140, 170, 178, 207, 219, 238, 245, 281, 309, 327, 333, 346, 382, 388, 412, 455, 468, 497, 500, 515, 518, 638, 658, 697, 711, 803, 834, 883], "ζ = 1/4*": [36, 48, 78, 119, 129, 142, 154, 179, 202, 224, 245, 262, 287, 301, 321, 332, 347, 363, 393, 399, 445, 476, 487, 496, 520, 525, 640, 661, 697, 708, 803, 823, 891], "ζ = 1/2": [55, 80, 87, 119, 134, 146, 154, 193, 198, 231, 236, 275, 282, 296, 322, 337, 341, 354, 382, 397, 435, 472, 483, 510, 515, 530, 639, 668, 697, 706, 802, 815, 898]}, "(0, 0, ζ)": {"ζ = 0": [0, 0, 0, 107, 130, 138, 173, 178, 192, 219, 235, 238, 269, 281, 327, 336, 354, 368, 388, 412, 453, 455, 497, 515, 516, 569, 601, 673, 697, 711, 741, 834, 948], "ζ = 1/4*": [33, 54, 78, 107, 119, 133, 167, 178, 201, 214, 237, 256, 273, 289, 294, 341, 355, 361, 397, 410, 435, 468, 493, 498, 535, 574, 602, 674, 698, 712, 737, 836, 945], "ζ = 1/2": [53, 54, 73, 99, 146, 155, 163, 187, 189, 224, 238, 260, 262, 286, 321, 324, 346, 352, 402, 406, 431, 476, 487, 491, 542, 577, 601, 677, 699, 718, 727, 837, 942]}}, "density_of_states": {"bin_width_cm-1": 50, "percent_of_modes": [2, 7, 8, 8, 9, 9, 6, 8, 6, 7, 8, 0, 3, 7, 2, 3, 3, 2, 2]}, "mean_frequency_cm-1": 386, "mean_frequency_by_element_cm-1": {"Mg": 329, "Ta": 183, "O": 460}, "debye_temperature_of_the_mean_frequency_K": 740, "widest_gap_cm-1": 15, "branch_groups": [{"branches": 26, "range_cm-1": [0, 580], "kinetic_energy_percent": {"O": 55, "Ta": 22, "Mg": 22}}, {"branches": 4, "range_cm-1": [595, 718], "kinetic_energy_percent": {"O": 93}}, {"branches": 2, "range_cm-1": [727, 854], "kinetic_energy_percent": {"O": 94}}, {"branches": 1, "range_cm-1": [869, 949], "kinetic_energy_percent": {"O": 96}}], "zero_point_energy_meV_per_atom": 71.8, "vibrational_free_energy_meV_per_atom": {"50 K": 72, "100 K": 70, "200 K": 61, "298 K": 45, "600 K": -39, "1000 K": -205}, "vibrational_entropy_J_per_K_mol_atoms": {"50 K": 1.5, "100 K": 4.9, "200 K": 12.4, "298 K": 18.9, "600 K": 33.5, "1000 K": 45.6}, "isochoric_heat_capacity_J_per_K_mol_atoms": {"50 K": 2.9, "100 K": 7.4, "200 K": 14.4, "298 K": 18.4, "600 K": 22.8, "1000 K": 24.1}, "isochoric_specific_heat_at_298_K_J_per_g_K": 0.387, "mean_on_site_force_constant_N_per_m": {"Mg": 186, "Ta": 574, "O": 249}, "rms_displacement_along_one_axis_at_298_K_Å": null, "rms_displacement_along_one_axis_at_0_K_Å": null, "rms_displacement_by_axis_at_298_K_Å": null}, "structure": {"cell": {"a": 5.26, "b": 5.095, "c": 5.429, "alpha": 102.3, "beta": 101.92, "gamma": 92.88}, "sites": [["Mg", "2i", 0.034, 0.3414, 0.252], ["Ta", "2i", 0.4194, 0.2073, 0.8087], ["O", "1f", 0.5, 0, 0.5], ["O", "2i", 0.1254, 0.3201, 0.6163], ["O", "2i", 0.2594, 0.9268, 0.9398], ["O", "2i", 0.3279, 0.4743, 0.1276]], "relaxed_in": "r²SCAN", "starting_structure": "a guess, made by putting other elements into another crystal's structure, and relaxing or resizing it with learned potentials"}, "ground_state": {"method": "r²SCAN", "program": "dft", "energy_above_hull_meV_per_atom": 41, "magnetic_order": "none"}, "notes_on_the_results": {"notes": ["No mode is imaginary at the wavevectors that were calculated. Between them the interpolation dips to 19i cm⁻¹ in a few modes, which is probably its own error. Calculated directly at q = (1/6, 1/6, 0), where it gave 16i, the lowest mode is 34 cm⁻¹.", "The zone's boundary is listed only where a wave doubles the cell. The softest mode there has 53% of its kinetic energy on Ta, 29% on O and 19% on Mg. O moves furthest.", "The displacements are unsettled and may be far off, and the sums at 50 to 200 K are less sure than the rest, since they rest on the longest waves, which the interpolation makes too soft.", "The dispersion's lines are in the reciprocal axes of the conventional cell, and run from Γ up to the wave that doubles the primitive cell. A point with * is interpolated, which is least sure for the lowest branches, and can make a real mode imaginary. At ζ = 0 the longitudinal modes have their shift for that direction. Here the interpolation may well make the lowest modes too soft.", "The remaining notes are on the crystal's structure and ground state.", "The crystal's relaxation began in space group P-1 with 22 atoms in the primitive cell, and ended within 0.03 Å of a smaller cell in that group."]}, "run_times": {"this_property": ["r²SCAN single point, 168 runs: from 7 s (11 atoms, 96 k-points) to 42 s (22 atoms, 48 k-points) on 4 vCPUs, summing to 47 min.", "r²SCAN single point, 85 runs: from 10 s to 47 s (both of those: 44 atoms, 24 k-points) on 16 vCPUs, summing to 29 min.", "r²SCAN DFPT permittivity and Born charges with their ground state (11 atoms, 75 k-points, further k-points of its own for the field's response): 9 s on 16 vCPUs (AMD EPYC).", "phonopy, phonon spectrum and thermal properties from given force constants (11 atoms): 6 s on 4 vCPUs (AMD EPYC).", "phonopy, phonon density of states from given force constants (11 atoms): 3 s on 4 vCPUs (AMD EPYC).", "phonopy, phonon dispersion from given force constants (11 atoms): 2 s on 4 vCPUs (AMD EPYC).", "Together these used 11 vCPU-hours."]}}